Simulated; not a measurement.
{"property": "segregation of a dopant, solute or vacancy to a planar fault", "host": "Ag", "host_structure": "fcc", "fault": "top of the slip by 1/6[1 1 -2] on (1 1 1)", "guest": "Ir on a site of Ag", "series": ["Guests on sites of Ag at the top of the slip by 1/6[1 1 -2] on (1 1 1) in fcc Ag"], "definition": "A segregation energy is that of the cell with the guest at a site, less that with it at the reference, 10.7 Å from the fault's middle. A negative one means that the fault binds the guest. The crystal has slipped by 0.52 of the vector, where its energy is highest, so a negative one lowers the barrier to slip.", "method": "r²SCAN, with plane waves and PAW, in a fixed periodic cell of 108 sites, in which the faults lie 21 Å apart and the guest 10.1 Å from its images. The learned potential PET-MAD, which knows no charge, relaxed 15 starts, with the guest or its neighbours pushed off each site. r²SCAN relaxed every atom, from each ideal site, keeping each start's symmetry, with each atomic plane's centre held sideways. The plane waves faded out smoothly about a cutoff of 570 eV, with Gaussian smearing of 0.2 eV, and energies are taken to zero width. It was relaxed on 4×4×1 k-points, and its energy is on 6×6×2. The DFT code's search for lower electronic states ran on each final structure, on the coarser mesh, and included magnetic ones. PBEsol and RPBE repeated the main sites as single points on r²SCAN's structures, at 330 and 330 eV. The structures were scaled by 0.988 for PBEsol and 1.026 for RPBE, which brings the pure host to that functional's own volume. There is no spin–orbit coupling, and no vibration or temperature. Neighbours are listed out to 3.54 Å, or to 1.22 times the nearest one's distance if that is more.", "known_errors": "These segregation energies haven't been checked against measurements. Wider or longer cells, or denser k-meshes, moved the energies of ten substitutional solutes in nonmagnetic elemental metals by 0.005 eV (5%) on average, and at most by 0.02. Larger cells weren't tried in compounds. A search with three times the starts and no symmetry changed one of 13 cases drawn at random, none of them an interstitial, by over 0.01 eV. That was Ni in TiN, by 0.06, which can leave its site in several directions. A metal's expansion is an estimate, corrected by the finer mesh's stress and a guessed stiffness, and can differ by 0.05 Å from its relaxed structure's.", "segregation_energy_on_the_site_nearest_the_fault's_middle_eV": {"r2SCAN": 0.077, "PBEsol": 0.088, "RPBE": 0.069}, "agreement": "The methods agree on the sign. They span 0.019, or 24% of their mean size.", "lowest_site_near_the_fault": {"height_ang": -5.96, "segregation_energy_eV": {"r2SCAN": 0.0, "PBEsol": 0.002, "RPBE": -0.001}}, "sites": [{"height_ang": -1.22, "segregation_energy_eV": {"r2SCAN": 0.077, "PBEsol": 0.088, "RPBE": 0.069}, "r2SCAN": {"without_the_guest": {"neighbours_ang": "2 Ag at 2.839, 9 Ag at 2.904, 1 Ag at 3.479, 1 Ag at 3.527", "bader_charge_e": 0.0}, "neighbours_ang": "2 Ag at 2.799, 5 Ag at 2.857, 2 Ag at 2.861, 2 Ag at 2.872, 1 Ag at 3.491, 1 Ag at 3.534", "move_off_the_site_ang": 0.01, "bader_charge_e": -0.46, "segregation_on_the_coarser_mesh_eV": 0.069}}, {"height_ang": -3.59, "segregation_energy_eV": {"r2SCAN": 0.014, "PBEsol": 0.019, "RPBE": 0.01}, "r2SCAN": {"without_the_guest": {"neighbours_ang": "12 Ag at 2.903", "bader_charge_e": 0.0}, "neighbours_ang": "3 Ag at 2.860, 9 Ag at 2.866", "move_off_the_site_ang": 0.0, "bader_charge_e": -0.46, "segregation_on_the_coarser_mesh_eV": 0.019}}, {"height_ang": -5.96, "segregation_energy_eV": {"r2SCAN": 0.0, "PBEsol": 0.002, "RPBE": -0.001}, "r2SCAN": {"without_the_guest": {"neighbours_ang": "12 Ag at 2.903", "bader_charge_e": 0.0}, "neighbours_ang": "12 Ag at 2.865", "move_off_the_site_ang": 0.0, "bader_charge_e": -0.46, "segregation_on_the_coarser_mesh_eV": 0.008}}, {"height_ang": -8.33, "segregation_energy_eV": {"r2SCAN": 0.001}, "r2SCAN": {"without_the_guest": {"neighbours_ang": "12 Ag at 2.903", "bader_charge_e": 0.0}, "neighbours_ang": "12 Ag at 2.865", "move_off_the_site_ang": 0.0, "bader_charge_e": -0.46, "segregation_on_the_coarser_mesh_eV": 0.003}}, {"height_ang": -10.7, "role": "the reference", "stands_at_eV": 0.0, "r2SCAN": {"without_the_guest": {"neighbours_ang": "12 Ag at 2.903", "bader_charge_e": 0.0}, "neighbours_ang": "12 Ag at 2.865", "move_off_the_site_ang": 0.0, "bader_charge_e": -0.46}}], "change_in_the_fault's_energy_for_each_percent_of_those_sites_mJ_per_m2": {"about": "It's an estimate for dilute guests spread at random, with no segregation. One part sums the energies on the 6 atomic planes of Ag nearest the fault, and is uncertain by about 0.7, from the reference alone. The other is from the fault's own stress, as each per cent changes the lattice by −0.088%, taken as alike along all axes.", "r2SCAN": 3.3, "its_parts": {"from_the_sites": 4.0, "from_the_lattice": -0.6}}, "relaxation_volume_at_the_reference_from_the_cell's_pressure_r2SCAN_ang3": -4.6, "clean_fault_r2SCAN": {"energy_mJ_per_m2": 103, "expansion_along_the_normal_ang": 0.07, "volume_for_each_site_ang3": 17.36}, "perfect_crystal_r2SCAN": {"space_group": "Fm-3m (225)", "unstrained_cell_to_which_the_indices_refer": {"a_ang": 4.105, "b_ang": 4.105, "c_ang": 4.105, "alpha": 90.0, "beta": 90.0, "gamma": 90.0}, "bulk_modulus_at_fixed_shape_and_sites_GPa": 103}, "structures_r2SCAN": {"about": "The atoms are those nearest the guest, in Å from it, with z along the fault's normal.", "cell_ang": [[8.708, -5.028, 0.0], [0.0, 10.055, 0.0], [0.755, 0.436, 21.407]], "at_a_height_of_-1.22_ang": ["Ir 0.000 0.000 0.000", "Ag 0.739 -1.225 2.406", "Ag -0.691 1.252 2.406", "Ag -1.434 -0.828 -2.325", "Ag 1.426 2.477 0.019", "Ag 2.858 -0.004 0.019", "Ag 1.433 -0.827 -2.330", "Ag 0.000 1.654 -2.330", "Ag -1.427 -2.479 0.020", "Ag -2.861 0.004 0.020", "Ag 1.433 -2.488 0.005", "Ag -1.438 2.486 0.005", "Ag -2.150 -1.242 2.453", "Ag 2.205 1.273 2.450", "Ag 2.916 1.683 -2.360", "Ag -0.002 -3.369 -2.361", "Ag -2.919 1.682 -2.361", "Ag -0.699 -3.757 2.451", "Ag -3.603 1.273 2.451", "Ag 3.659 -1.243 2.452", "Ag 0.753 3.790 2.452", "Ag -0.695 -0.401 4.811", "Ag 2.204 -3.749 2.441", "Ag -2.145 3.783 2.441", "Ag 1.451 0.837 -4.717", "Ag -0.001 -1.677 -4.716", "Ag -1.453 0.837 -4.716", "Ag -4.350 -0.833 -2.346", "Ag -2.896 -3.351 -2.346", "Ag 2.893 -3.351 -2.350"], "at_the_reference": ["Ir 0.000 0.000 0.000", "Ag 0.000 -1.654 2.337", "Ag 1.432 -0.827 -2.337", "Ag -1.432 0.827 2.337", "Ag 0.000 1.654 -2.337", "Ag 1.432 0.827 2.338", "Ag -1.432 -0.827 -2.338", "Ag 1.434 2.483 0.000", "Ag 2.867 0.001 0.000", "Ag -1.434 -2.483 0.000", "Ag 1.433 -2.483 0.000", "Ag -2.867 -0.001 0.000", "Ag -1.433 2.483 0.000", "Ag 2.917 1.684 -2.375", "Ag -2.917 -1.684 2.375", "Ag 0.000 -3.368 -2.374", "Ag 2.917 -1.684 2.374", "Ag -2.917 1.684 -2.374", "Ag 0.000 3.368 2.374", "Ag 1.451 -0.838 4.728", "Ag 0.000 -1.676 -4.728", "Ag 0.000 1.676 4.728", "Ag -1.451 0.838 -4.728", "Ag 1.451 0.838 -4.729", "Ag 2.894 3.350 2.362", "Ag -4.348 -0.831 -2.362", "Ag 4.348 0.831 2.362", "Ag -2.894 -3.350 -2.362", "Ag -1.451 -0.838 4.729", "Ag 1.454 -4.181 2.362"]}, "run_times": ["r²SCAN relaxation of the perfect crystal, in the DFT code (1 atoms): 11 s on 8 vCPUs (AMD EPYC).", "r²SCAN single points of the perfect crystal, in the DFT code (9 atoms): 43 s on 8 vCPUs (AMD EPYC).", "r²SCAN relaxations and single points along a slip, in the DFT code, 2 runs (9 atoms): 97 to 761 s each on 16 vCPUs (AMD EPYC).", "a search of a guest's sites and forms on the learned potential PET-MAD (108 atoms): 33 s on 16 vCPUs (Intel Xeon).", "r²SCAN runs of the wide cell without a guest, in the DFT code, 2 runs (108 atoms): 139 to 490 s each on 16 vCPUs (AMD EPYC, Intel Xeon 6975P-C).", "r²SCAN relaxation and single point of a guest at one site, in the DFT code, 5 runs (108 atoms): 1,473 to 3,311 s each on 16 vCPUs (AMD EPYC, AMD EPYC 9755, Intel Xeon).", "PBEsol search for the perfect crystal's volume, in the DFT code (1 atoms): 5 s on 8 vCPUs (AMD EPYC).", "PBEsol single points on r²SCAN's structures, in the DFT code, 4 runs (108 atoms): 358 to 708 s each on 16 vCPUs (AMD EPYC 9755, Intel Xeon 6975P-C).", "RPBE search for the perfect crystal's volume, in the DFT code (1 atoms): 6 s on 8 vCPUs (AMD EPYC).", "RPBE single points on r²SCAN's structures, in the DFT code, 4 runs (108 atoms): 357 to 1,224 s each on 16 vCPUs (AMD EPYC 9755, Intel Xeon 6975P-C)."]}